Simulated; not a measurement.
{"material": "amorphous Si₅₂La₃₅Y₁₃ oxynitride with 6% N", "family": "silicate, aluminate and oxynitride glasses", "design": {"Al": 0, "Mg": 0, "Sr": 0, "La": 35, "Y": 13, "Sc": 0, "Ta": 0, "Ti": 0, "nitrogen": 6}, "nominal_atomic_percent": {"Si": 19.2, "La": 12.92, "Y": 4.8, "O": 59.3, "N": 3.79}, "method": "One small cell of this glass, which a learned potential quenched from the melt. r²SCAN in the DFT code relaxed the atoms without spin, in a cell whose volume the potential had set, and HSE06 was run on the result. A gap lies between a cell's highest filled and lowest empty levels at Γ, so tail and defect states count. The formation energy is from the elements' crystals and O₂ and N₂ molecules, with no correction. The quench is many orders of magnitude faster than any real melt's, and the glass has no hydrogen or pores, so a deposited film may be denser or lighter. This composition may crystallise, unmix or lose nitrogen when it is really melted.", "check_against_measurements": "None of these values has been checked against measurements.", "atoms_in_the_cell": {"La": 11, "N": 3, "O": 50, "Si": 16, "Y": 4}, "shows_crystalline_order": false, "formation_energy_ev_per_atom": -3.241, "r2scan_gap_ev": 4.35, "hse06_gap_ev": 5.459, "relaxation": {"converged": true, "steps": 6, "energy_change_ev": -0.119, "largest_force_left_ev_per_angstrom": 0.061}, "structure_from_the_learned_potential": {"cubic_cell_side_angstrom": 10.645, "positions_angstrom": {"La": [[4.161, 10.0, 9.245], [7.998, 2.67, 8.05], [4.337, 5.913, 0.736], [4.854, 9.008, 5.269], [1.622, 10.277, 2.734], [5.17, 5.33, 7.08], [1.11, 4.808, 10.356], [2.379, 5.143, 4.343], [0.448, 0.94, 9.863], [9.642, 2.458, 2.511], [8.31, 9.521, 2.524]], "N": [[8.857, 7.721, 5.533], [7.307, 5.024, 2.187], [7.064, 2.069, 5.922]], "O": [[0.094, 7.944, 10.174], [7.693, 4.319, 10.111], [10.472, 8.893, 3.637], [3.504, 1.612, 8.232], [7.265, 9.941, 5.668], [2.586, 7.864, 9.188], [0.377, 9.095, 6.259], [7.595, 2.388, 1.265], [1.025, 0.644, 7.568], [6.027, 10.379, 1.753], [1.726, 3.647, 6.345], [8.407, 9.019, 7.913], [4.774, 8.28, 0.744], [2.628, 4.4, 1.779], [4.699, 0.978, 4.961], [2.035, 6.908, 0.9], [9.535, 5.399, 3.647], [6.38, 10.256, 9.039], [5.879, 6.177, 9.415], [3.369, 4.013, 9.586], [6.632, 5.156, 4.951], [8.838, 0.681, 9.205], [9.815, 4.666, 1.176], [1.25, 0.565, 4.984], [9.017, 7.162, 1.502], [3.519, 6.519, 5.955], [6.367, 7.712, 6.62], [7.568, 5.156, 7.675], [0.279, 3.18, 8.764], [8.394, 9.102, 10.543], [9.423, 0.691, 6.172], [4.674, 5.489, 3.161], [3.068, 1.67, 2.329], [1.933, 9.697, 0.277], [5.84, 3.091, 3.626], [0.908, 5.588, 7.958], [3.452, 9.352, 6.985], [10.225, 0.384, 1.7], [4.456, 3.377, 5.787], [5.66, 3.183, 8.5], [8.593, 6.648, 9.566], [4.5, 1.556, 10.426], [8.297, 0.854, 3.79], [3.829, 9.333, 3.039], [0.842, 6.861, 5.17], [1.171, 3.102, 3.429], [6.235, 8.306, 3.145], [9.745, 3.922, 6.635], [5.458, 3.801, 0.895], [1.049, 2.577, 0.823]], "Si": [[6.088, 4.787, 3.474], [5.169, 9.021, 2.123], [7.061, 3.863, 0.913], [1.714, 8.117, 10.531], [10.41, 8.082, 5.037], [7.98, 0.774, 5.372], [5.576, 2.357, 5.147], [0.543, 4.081, 7.384], [7.936, 9.967, 9.159], [9.215, 7.686, 10.593], [7.372, 5.662, 9.202], [2.066, 2.915, 2.07], [0.315, 0.108, 6.24], [4.284, 2.68, 9.238], [7.756, 8.539, 6.49], [8.957, 5.606, 2.178]], "Y": [[1.987, 7.536, 7.102], [5.235, 1.727, 1.799], [2.823, 1.718, 6.221], [8.653, 5.499, 5.641]]}}, "structure_relaxed_by_dft": {"cubic_cell_side_angstrom": 10.645, "positions_angstrom": {"La": [[4.226, 9.971, 9.243], [7.93, 2.626, 8.094], [4.363, 5.926, 0.769], [4.87, 8.99, 5.249], [1.617, 10.249, 2.741], [5.169, 5.297, 7.098], [1.119, 4.827, 10.359], [2.397, 5.127, 4.374], [0.559, 0.974, 9.835], [9.633, 2.452, 2.53], [8.291, 9.522, 2.53]], "N": [[8.863, 7.72, 5.544], [7.316, 4.996, 2.2], [7.022, 2.05, 5.931]], "O": [[0.112, 7.915, 10.186], [7.707, 4.304, 10.116], [10.467, 8.862, 3.615], [3.416, 1.617, 8.264], [7.247, 9.925, 5.656], [2.596, 7.851, 9.19], [0.38, 9.103, 6.223], [7.6, 2.372, 1.248], [1.013, 0.627, 7.536], [6.016, 10.404, 1.749], [1.728, 3.638, 6.348], [8.431, 9.042, 7.902], [4.773, 8.32, 0.695], [2.65, 4.411, 1.811], [4.679, 0.965, 4.944], [2.072, 6.944, 0.927], [9.511, 5.497, 3.664], [6.46, 10.381, 9.019], [5.884, 6.152, 9.441], [3.359, 4.036, 9.586], [6.644, 5.157, 4.969], [8.939, 0.675, 9.213], [9.826, 4.679, 1.205], [1.198, 0.582, 4.956], [8.992, 7.17, 1.482], [3.521, 6.534, 5.989], [6.377, 7.721, 6.66], [7.551, 5.121, 7.688], [0.328, 3.168, 8.775], [8.396, 9.096, 10.526], [9.388, 0.677, 6.184], [4.697, 5.498, 3.185], [3.031, 1.674, 2.329], [1.938, 9.708, 0.247], [5.847, 3.083, 3.625], [0.899, 5.574, 7.951], [3.47, 9.381, 6.981], [10.241, 0.392, 1.703], [4.43, 3.378, 5.77], [5.613, 3.148, 8.49], [8.609, 6.634, 9.537], [4.45, 1.541, 10.427], [8.287, 0.839, 3.799], [3.829, 9.306, 3.011], [0.853, 6.864, 5.164], [1.152, 3.128, 3.439], [6.251, 8.295, 3.079], [9.749, 3.893, 6.642], [5.461, 3.785, 0.86], [1.041, 2.62, 0.834]], "Si": [[6.102, 4.777, 3.496], [5.177, 9.032, 2.088], [7.062, 3.847, 0.914], [1.739, 8.124, 10.534], [10.408, 8.073, 5.024], [7.954, 0.767, 5.374], [5.542, 2.344, 5.133], [0.542, 4.065, 7.389], [7.993, 9.999, 9.15], [9.212, 7.679, 10.572], [7.374, 5.642, 9.211], [2.051, 2.94, 2.095], [0.286, 0.109, 6.214], [4.234, 2.677, 9.247], [7.761, 8.538, 6.493], [8.95, 5.621, 2.181]], "Y": [[1.984, 7.577, 7.105], [5.196, 1.739, 1.788], [2.799, 1.681, 6.233], [8.662, 5.501, 5.663]]}}, "run_times": ["a learned potential's quench at 7 K/ps in LAMMPS, 4 melts to a run, 4 runs (398 to 401 atoms): 3,393 to 3,418 s each on 4 vCPUs (AMD EPYC).", "a learned potential's quench of 6 small cells in LAMMPS (81 atoms): 161 s on 4 vCPUs (Intel Xeon).", "r²SCAN relaxation, 6 runs (76 to 84 atoms): 32 to 103 s each on 16 vCPUs (AMD EPYC, Intel Xeon).", "r²SCAN single point, 6 runs (76 to 84 atoms): 6 to 20 s each on 16 vCPUs (AMD EPYC, Intel Xeon).", "HSE06 single point, 6 runs (76 to 84 atoms): 15 to 30 s each on 16 vCPUs (AMD EPYC, Intel Xeon)."]}